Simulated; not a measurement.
{"series": "Selective deposition: Hf(NMe₂)₄ [tetrakis(dimethylamido)hafnium] on a layer of Hhfac [hexafluoroacetylacetone (enol)] on each surface", "what_changes": "the surface", "about": "These values are gathered from the members' own records, and the series may have further members that aren't given here. A pair of members is compared in the methods that have both. The methods disagree on it if two put it in opposite orders, each by more than any stated margin, and it's otherwise too close to tell if one is within that margin. Signs are counted likewise. A percentage is null where the mean size is within the margin. Agreement between methods doesn't show that they're right.", "quantities": [{"quantity": "the whole precursor's adsorption energy on the full layer, in eV", "methods_and_checks": ["Plane-wave PAW DFT on slabs in the DFT code. Learned potentials proposed the structures, r²SCAN+rVV10 converged them, and any other method is a single point on those. Energies have no zero-point terms. Each member has the fastest of its searched reactions, by transition-state theory at 250 °C and 10 Pa, so the sort can change along the series. A product can fall back until its by-product leaves, or until a further step uses it up, which is assumed to take a second. An H atom that splits off an arriving molecule on a metal is assumed not to return. The layer is one packing in a small periodic cell, on an ideal slab, and a missing molecule repeats in every cell. A real layer has a range of gaps, and boundaries and dirt, and can spread aside to make room. A co-reactant can also change it, as by hydrolysing a silane's remaining ligands. So these numbers don't say whether a real film grows. No barrier in a layer has been checked against a measurement. Forty cases on layers were searched again, from another seed and with twice the effort. In r²SCAN+rVV10, 76 bound states moved by 0.06 eV on average (5% of the binding), and three were lower by 0.2 to 0.9 eV. 126 reactions' tops moved by 0.15 eV (13% of their mean distance from the gas's level): 12 were lower by 0.2 to 1.3 eV, and 14 higher by 0.2 to 1.0. So the fastest rate at 250 °C moved over a hundredfold on 17 of 75 faces. Both searches share their potentials and their rules for sites, and can miss the same path. These are calculated steps on ideal slabs, and no forecast of whether or where a film grows, even where the methods agree. A rule that we built on such steps called 22 of 50 published cases of selective deposition rightly (44%), where always saying “no selectivity” gets 25."], "members": [{"member": "amorphous HfO₂ with 6.7 OH per nm²", "r²SCAN+rVV10": -0.68, "rev-vdW-DF2": -0.55, "optB88-vdW": -0.91, "HSE06-D3(BJ)": -0.59}, {"member": "amorphous Si₃N₄ with 4.3 NH₂ and 4.3 NH per nm²", "r²SCAN+rVV10": -0.76, "rev-vdW-DF2": -0.57, "optB88-vdW": -0.99, "HSE06-D3(BJ)": -0.59}, {"member": "bare Cu(111)", "r²SCAN+rVV10": -0.64, "rev-vdW-DF2": -0.5, "optB88-vdW": -0.83}, {"member": "bare Ru(0001)", "r²SCAN+rVV10": -0.87, "rev-vdW-DF2": -0.73, "optB88-vdW": -1.09}, {"member": "bare W(110)", "r²SCAN+rVV10": -1.08, "rev-vdW-DF2": -0.84, "optB88-vdW": -1.19}], "agreement": {"margin": 0.1, "all methods": {"on_each_member's_sign": {"agree": 5, "disagree": 0}, "on_each_pair's_order": {"agree": 5, "disagree": 0, "too_close_to_tell": 5}}, "rev-vdW-DF2 against r²SCAN+rVV10": {"on_each_member's_sign": {"agree": 5, "disagree": 0}, "on_each_pair's_order": {"agree": 7, "disagree": 0, "too_close_to_tell": 3}, "mean_difference": 0.168, "mean_absolute_difference_as_percent_of_the_mean_size": 20.8, "mean_absolute_difference_in_changes_between_members_as_percent_of_their_mean_size": 25.2}, "optB88-vdW against r²SCAN+rVV10": {"on_each_member's_sign": {"agree": 5, "disagree": 0}, "on_each_pair's_order": {"agree": 6, "disagree": 0, "too_close_to_tell": 4}, "mean_difference": -0.196, "mean_absolute_difference_as_percent_of_the_mean_size": 24.3, "mean_absolute_difference_in_changes_between_members_as_percent_of_their_mean_size": 26.2}, "HSE06-D3(BJ) against r²SCAN+rVV10": {"on_each_member's_sign": {"agree": 2, "disagree": 0}, "on_each_pair's_order": {"agree": 0, "disagree": 0, "too_close_to_tell": 1}, "mean_difference": 0.13, "mean_absolute_difference_as_percent_of_the_mean_size": 18.1, "mean_absolute_difference_in_changes_between_members_as_percent_of_their_mean_size": null}}}, {"quantity": "the energy of the fastest reaction's top on the full layer, from the reactants, in eV", "methods_and_checks": ["Plane-wave PAW DFT on slabs in the DFT code. Learned potentials proposed the structures, r²SCAN+rVV10 converged them, and any other method is a single point on those. Energies have no zero-point terms. Each member has the fastest of its searched reactions, by transition-state theory at 250 °C and 10 Pa, so the sort can change along the series. A product can fall back until its by-product leaves, or until a further step uses it up, which is assumed to take a second. An H atom that splits off an arriving molecule on a metal is assumed not to return. The layer is one packing in a small periodic cell, on an ideal slab, and a missing molecule repeats in every cell. A real layer has a range of gaps, and boundaries and dirt, and can spread aside to make room. A co-reactant can also change it, as by hydrolysing a silane's remaining ligands. So these numbers don't say whether a real film grows. No barrier in a layer has been checked against a measurement. Forty cases on layers were searched again, from another seed and with twice the effort. In r²SCAN+rVV10, 76 bound states moved by 0.06 eV on average (5% of the binding), and three were lower by 0.2 to 0.9 eV. 126 reactions' tops moved by 0.15 eV (13% of their mean distance from the gas's level): 12 were lower by 0.2 to 1.3 eV, and 14 higher by 0.2 to 1.0. So the fastest rate at 250 °C moved over a hundredfold on 17 of 75 faces. Both searches share their potentials and their rules for sites, and can miss the same path. These are calculated steps on ideal slabs, and no forecast of whether or where a film grows, even where the methods agree. A rule that we built on such steps called 22 of 50 published cases of selective deposition rightly (44%), where always saying “no selectivity” gets 25."], "members": [{"member": "amorphous HfO₂ with 6.7 OH per nm²", "note": "Hf(NMe₂)₄ → HfC₈H₂₄N₄(H)*, with what it took from the face in brackets. Somewhere on its path other bonds changed too, or an inhibitor was pushed up.", "r²SCAN+rVV10": 0.02, "rev-vdW-DF2": 0.44, "optB88-vdW": -0.05, "HSE06-D3(BJ)": 0.49}, {"member": "amorphous Si₃N₄ with 4.3 NH₂ and 4.3 NH per nm²", "note": "N–H* + Hf(NMe₂)₄ → N–Hf(NMe₂)₃* + HNMe₂.", "r²SCAN+rVV10": 1.13, "rev-vdW-DF2": 1.63, "optB88-vdW": 1.1, "HSE06-D3(BJ)": 1.6}, {"member": "bare Cu(111)", "note": "Hf(NMe₂)₄ → C₈H₂₃HfN₄* + H*, by C–H scission. Somewhere on its path inhibitors have moved across the face, with no barrier calculated for that.", "r²SCAN+rVV10": 0.18, "rev-vdW-DF2": 0.59, "optB88-vdW": 0.11}, {"member": "bare Ru(0001)", "note": "Hf(NMe₂)₄ → C₈H₂₃HfN₄* + H*, by C–H scission. Its product has a HfC₈H₂₃N₄ with no bond to the face or the layer. Whether that would stay wasn't calculated. Somewhere on its path inhibitors have moved across the face, with no barrier calculated for that.", "r²SCAN+rVV10": -0.03, "rev-vdW-DF2": 0.18, "optB88-vdW": -0.23}, {"member": "bare W(110)", "note": "Hf(NMe₂)₄ → C₈H₂₃HfN₄* + H*, by C–H scission. Its product has a HfC₈H₂₃N₄ with no bond to the face or the layer. Whether that would stay wasn't calculated. Somewhere on its path inhibitors have moved across the face, with no barrier calculated for that.", "r²SCAN+rVV10": -0.58, "rev-vdW-DF2": -0.31, "optB88-vdW": -0.66}], "agreement": {"margin": 0.1, "all methods": {"on_each_member's_sign": {"agree": 3, "disagree": 1, "too_close_to_tell": 1}, "on_each_pair's_order": {"agree": 9, "disagree": 0, "too_close_to_tell": 1}}, "rev-vdW-DF2 against r²SCAN+rVV10": {"on_each_member's_sign": {"agree": 3, "disagree": 0, "too_close_to_tell": 2}, "on_each_pair's_order": {"agree": 9, "disagree": 0, "too_close_to_tell": 1}, "mean_difference": 0.362, "mean_absolute_difference_as_percent_of_the_mean_size": 93.3, "mean_absolute_difference_in_changes_between_members_as_percent_of_their_mean_size": 20.1}, "optB88-vdW against r²SCAN+rVV10": {"on_each_member's_sign": {"agree": 3, "disagree": 0, "too_close_to_tell": 2}, "on_each_pair's_order": {"agree": 9, "disagree": 0, "too_close_to_tell": 1}, "mean_difference": -0.09, "mean_absolute_difference_as_percent_of_the_mean_size": 23.2, "mean_absolute_difference_in_changes_between_members_as_percent_of_their_mean_size": 9.6}, "HSE06-D3(BJ) against r²SCAN+rVV10": {"on_each_member's_sign": {"agree": 1, "disagree": 0, "too_close_to_tell": 1}, "on_each_pair's_order": {"agree": 1, "disagree": 0}, "mean_difference": 0.47, "mean_absolute_difference_as_percent_of_the_mean_size": 81.7, "mean_absolute_difference_in_changes_between_members_as_percent_of_their_mean_size": 0.0}}}, {"quantity": "the whole precursor's adsorption energy on the layer with one molecule missing, in eV", "methods_and_checks": ["Plane-wave PAW DFT on slabs in the DFT code. Learned potentials proposed the structures, r²SCAN+rVV10 converged them, and any other method is a single point on those. Energies have no zero-point terms. Each member has the fastest of its searched reactions, by transition-state theory at 250 °C and 10 Pa, so the sort can change along the series. A product can fall back until its by-product leaves, or until a further step uses it up, which is assumed to take a second. An H atom that splits off an arriving molecule on a metal is assumed not to return. The layer is one packing in a small periodic cell, on an ideal slab, and a missing molecule repeats in every cell. A real layer has a range of gaps, and boundaries and dirt, and can spread aside to make room. A co-reactant can also change it, as by hydrolysing a silane's remaining ligands. So these numbers don't say whether a real film grows. No barrier in a layer has been checked against a measurement. Forty cases on layers were searched again, from another seed and with twice the effort. In r²SCAN+rVV10, 76 bound states moved by 0.06 eV on average (5% of the binding), and three were lower by 0.2 to 0.9 eV. 126 reactions' tops moved by 0.15 eV (13% of their mean distance from the gas's level): 12 were lower by 0.2 to 1.3 eV, and 14 higher by 0.2 to 1.0. So the fastest rate at 250 °C moved over a hundredfold on 17 of 75 faces. Both searches share their potentials and their rules for sites, and can miss the same path. These are calculated steps on ideal slabs, and no forecast of whether or where a film grows, even where the methods agree. A rule that we built on such steps called 22 of 50 published cases of selective deposition rightly (44%), where always saying “no selectivity” gets 25."], "members": [{"member": "amorphous HfO₂ with 6.7 OH per nm²", "r²SCAN+rVV10": -0.99, "rev-vdW-DF2": -0.78, "optB88-vdW": -1.28, "HSE06-D3(BJ)": -0.95}, {"member": "amorphous Si₃N₄ with 4.3 NH₂ and 4.3 NH per nm²", "r²SCAN+rVV10": -1.04, "rev-vdW-DF2": -0.9, "optB88-vdW": -1.32, "HSE06-D3(BJ)": -1.06}, {"member": "bare Cu(111)", "r²SCAN+rVV10": -1.17, "rev-vdW-DF2": -0.86, "optB88-vdW": -1.31}, {"member": "bare Ru(0001)", "r²SCAN+rVV10": -1.72, "rev-vdW-DF2": -1.35, "optB88-vdW": -1.7}, {"member": "bare W(110)", "r²SCAN+rVV10": -1.44, "rev-vdW-DF2": -1.17, "optB88-vdW": -1.47}], "agreement": {"margin": 0.1, "all methods": {"on_each_member's_sign": {"agree": 5, "disagree": 0}, "on_each_pair's_order": {"agree": 7, "disagree": 0, "too_close_to_tell": 3}}, "rev-vdW-DF2 against r²SCAN+rVV10": {"on_each_member's_sign": {"agree": 5, "disagree": 0}, "on_each_pair's_order": {"agree": 7, "disagree": 0, "too_close_to_tell": 3}, "mean_difference": 0.26, "mean_absolute_difference_as_percent_of_the_mean_size": 20.4, "mean_absolute_difference_in_changes_between_members_as_percent_of_their_mean_size": 30.1}, "optB88-vdW against r²SCAN+rVV10": {"on_each_member's_sign": {"agree": 5, "disagree": 0}, "on_each_pair's_order": {"agree": 7, "disagree": 0, "too_close_to_tell": 3}, "mean_difference": -0.144, "mean_absolute_difference_as_percent_of_the_mean_size": 11.9, "mean_absolute_difference_in_changes_between_members_as_percent_of_their_mean_size": 46.8}, "HSE06-D3(BJ) against r²SCAN+rVV10": {"on_each_member's_sign": {"agree": 2, "disagree": 0}, "on_each_pair's_order": {"agree": 0, "disagree": 0, "too_close_to_tell": 1}, "mean_difference": 0.01, "mean_absolute_difference_as_percent_of_the_mean_size": 3.0, "mean_absolute_difference_in_changes_between_members_as_percent_of_their_mean_size": null}}}, {"quantity": "the energy of the fastest reaction's top on the layer with one molecule missing, from the reactants, in eV", "methods_and_checks": ["Plane-wave PAW DFT on slabs in the DFT code. Learned potentials proposed the structures, r²SCAN+rVV10 converged them, and any other method is a single point on those. Energies have no zero-point terms. Each member has the fastest of its searched reactions, by transition-state theory at 250 °C and 10 Pa, so the sort can change along the series. A product can fall back until its by-product leaves, or until a further step uses it up, which is assumed to take a second. An H atom that splits off an arriving molecule on a metal is assumed not to return. The layer is one packing in a small periodic cell, on an ideal slab, and a missing molecule repeats in every cell. A real layer has a range of gaps, and boundaries and dirt, and can spread aside to make room. A co-reactant can also change it, as by hydrolysing a silane's remaining ligands. So these numbers don't say whether a real film grows. No barrier in a layer has been checked against a measurement. Forty cases on layers were searched again, from another seed and with twice the effort. In r²SCAN+rVV10, 76 bound states moved by 0.06 eV on average (5% of the binding), and three were lower by 0.2 to 0.9 eV. 126 reactions' tops moved by 0.15 eV (13% of their mean distance from the gas's level): 12 were lower by 0.2 to 1.3 eV, and 14 higher by 0.2 to 1.0. So the fastest rate at 250 °C moved over a hundredfold on 17 of 75 faces. Both searches share their potentials and their rules for sites, and can miss the same path. These are calculated steps on ideal slabs, and no forecast of whether or where a film grows, even where the methods agree. A rule that we built on such steps called 22 of 50 published cases of selective deposition rightly (44%), where always saying “no selectivity” gets 25."], "members": [{"member": "amorphous HfO₂ with 6.7 OH per nm²", "note": "O–H* + Hf(NMe₂)₄ → O–Hf(NMe₂)₃* + HNMe₂, where the product has changes beyond this equation (1 C–N bond formed with an inhibitor's C). Somewhere on its path other bonds changed too, or an inhibitor was pushed up.", "r²SCAN+rVV10": -0.95, "rev-vdW-DF2": -0.46, "optB88-vdW": -1.12, "HSE06-D3(BJ)": -0.48}, {"member": "amorphous Si₃N₄ with 4.3 NH₂ and 4.3 NH per nm²", "note": "N–H* + Hf(NMe₂)₄ → N–Hf(NMe₂)₃* + HNMe₂.", "r²SCAN+rVV10": -0.51, "rev-vdW-DF2": -0.29, "optB88-vdW": -0.71, "HSE06-D3(BJ)": -0.53}, {"member": "bare Cu(111)", "note": "Hf(NMe₂)₄ → C₈H₂₃HfN₄* + H*, by C–H scission. Its product has a HfC₈H₂₃N₄ with no bond to the face or the layer. Whether that would stay wasn't calculated. Somewhere on its path inhibitors have moved across the face, with no barrier calculated for that.", "r²SCAN+rVV10": -0.65, "rev-vdW-DF2": -0.36, "optB88-vdW": -0.85}, {"member": "bare Ru(0001)", "note": "Hf(NMe₂)₄ → C₈H₂₃HfN₄* + H*, by C–H scission.", "r²SCAN+rVV10": -1.54, "rev-vdW-DF2": -1.17, "optB88-vdW": -1.49}, {"member": "bare W(110)", "note": "Hf(NMe₂)₄ → C₈H₂₃HfN₄* + H*, by C–H scission.", "r²SCAN+rVV10": -1.12, "rev-vdW-DF2": -0.62, "optB88-vdW": -0.76}], "agreement": {"margin": 0.1, "all methods": {"on_each_member's_sign": {"agree": 5, "disagree": 0}, "on_each_pair's_order": {"agree": 4, "disagree": 1, "too_close_to_tell": 5}}, "rev-vdW-DF2 against r²SCAN+rVV10": {"on_each_member's_sign": {"agree": 5, "disagree": 0}, "on_each_pair's_order": {"agree": 8, "disagree": 0, "too_close_to_tell": 2}, "mean_difference": 0.374, "mean_absolute_difference_as_percent_of_the_mean_size": 39.2, "mean_absolute_difference_in_changes_between_members_as_percent_of_their_mean_size": 30.0}, "optB88-vdW against r²SCAN+rVV10": {"on_each_member's_sign": {"agree": 5, "disagree": 0}, "on_each_pair's_order": {"agree": 7, "disagree": 1, "too_close_to_tell": 2}, "mean_difference": -0.032, "mean_absolute_difference_as_percent_of_the_mean_size": 20.5, "mean_absolute_difference_in_changes_between_members_as_percent_of_their_mean_size": 54.2}, "HSE06-D3(BJ) against r²SCAN+rVV10": {"on_each_member's_sign": {"agree": 2, "disagree": 0}, "on_each_pair's_order": {"agree": 0, "disagree": 0, "too_close_to_tell": 1}, "mean_difference": 0.225, "mean_absolute_difference_as_percent_of_the_mean_size": 33.6, "mean_absolute_difference_in_changes_between_members_as_percent_of_their_mean_size": 111.4}}}]}